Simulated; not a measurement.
{"step": "Al(N(CH3)2)(CH3O)* → Al(CH3O)* + N(CH3)2*", "face": "Al₃Ta(110)", "method": "r²SCAN+rVV10 single points in two plane-wave PAW programs, our DFT code and VASP 6.6.1 (at 600 eV, mostly on its GW or hard potentials, with real-space projectors and from a rough start in RPBE), on a saddle and the minima on its two sides, as rev-vdW-DF2 made them from a learned potential's path. They share the slab of 84 atoms, the k-mesh and the smearing. Both values are without spin, so that they can be compared. rev-vdW-DF2 found no moment at the saddle, though r²SCAN may have a lower, magnetic state. The minima needn't be the lowest states of the reactants and products, and a star marks what is adsorbed. This tests the programs, and says nothing of the functional's own error.", "bonded": {"before": "Al to 4 Al and 1 Ta; N to 1 Al; O to 1 Al", "top": "Al to 5 Al and 1 Ta; N to 1 Al; O to 1 Al", "after": "Al to 4 Al and 1 Ta; N to 2 Al; O to 1 Al"}, "top_above_the_minimum_before_it_eV": {"our DFT code": 0.897, "VASP": 0.903, "difference": "0.006 eV, 0.7% of their mean size"}, "top_above_the_minimum_after_it_eV": {"our DFT code": 0.604, "VASP": 0.609, "difference": "0.005 eV, 0.8% of their mean size"}, "run_times": ["r²SCAN+rVV10 single point on a slab in our DFT code, with a search for lower electronic states, 3 runs (99 atoms): 156 to 563 s each on 16 vCPUs (AMD EPYC, Intel Xeon)."]}